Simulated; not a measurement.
{"reaction": "Cu(P(CH3)3)(acac) + CH3 → Cu(P(CH2)(CH3)2)(acac) + CH4", "what": "Abstraction in the gas: CH3 takes H from C.", "abbreviations": {"acac": "acetylacetonate, C5H7O2"}, "about": "One reaction of two uncharged molecules in the gas. The first is a precursor for atomic layer or chemical vapour deposition, a fragment of one or the product of its earlier exchanges, and the other a co-reactant, etchant, by-product or radical that it may meet. Such reactions run where doses overlap, and are only analogues of those on a surface. The reaction was listed by rule, so the same pair may react faster in another way, and its molecules may never have been made. Each is taken as a monomer, though some, such as BH3 and many of Al's, dimerise. Formulas show which atoms are joined, and no multiple bonds.", "method": {"program": "PySCF 2.15.1, in Gaussian basis sets with density fitting. Elements beyond Kr have scalar-relativistic core potentials, and lighter ones no relativity.", "search": "The learned potential OrbMol-v2 searched each molecule's shapes, conformers and spins. It sought the path from random guesses with the bonds half made, and by drawing the free molecules together, and followed each saddle down on both sides. Isomers of one complex are taken to interconvert freely.", "structures": "The lowest few forms of each molecule and the lowest path's saddles were relaxed in ωB97X-D3(BJ), in def2-TZVP with def2-SVP on C and H. So were that path's intermediates, and the reactants' complex and the deepest one where the potential binds them by over 34 kJ/mol, in one whole spin. That functional also gave the harmonic vibrations (by finite differences), the dipoles, the Mayer bond orders and the Hirshfeld charges, whose free atoms are spherical, spin-restricted Hartree–Fock ones.", "energies": "Single points on those structures in def2-TZVPD, with no counterpoise correction. ωB97M-V is the main method, and each molecule has the spin that is lowest in it. Open shells are unrestricted, and so is a singlet saddle, pair's complex or molecule with a partly filled d shell, where ωB97X-D3(BJ) finds that lower. Those states were tested for stability only in that functional, from which the others start. The d⁰ molecules of Cr, Ru and Os were tested too, unless a doubt says otherwise, but are taken as open shells only where all four functionals prefer that by 8 kJ/mol or more, since exact exchange favours it. Other singlet molecules are restricted and untested. r²SCAN has no exact exchange, and usually puts barriers too low. Spin–orbit coupling is left out, but for the levels of free O, OH and halogen atoms, which are from separate first-order PBE0 runs in our DFT code.", "thermal_terms": "Ideal gases at 1 bar, of rigid rotors with unscaled harmonic vibrations, each in one conformer. The entropy of modes under about 100 cm⁻¹ is damped by Grimme's formula. All the methods share these terms.", "rates": "Transition-state theory from the free reactants over each saddle, with Eckart's tunnelling. That is in series with their meeting, as hard spheres 5 Å across, and with the products' parting, by detailed balance with such a meeting (or for a single product, with its falling apart at kT/h). They're forward rates, in the limit of high pressure, with any complex in a steady state. An error of 10 kJ/mol changes one eightfold at 300 °C. The shared entropies' error can be tenfold too, and isn't in the spread."}, "known_errors": ["Against measurements on small molecules, ωB97M-V missed three of our five marks. Its reaction enthalpies are off by 7 kJ/mol on average (8%) in 27 cases with no transition metal, which passed, and by 20 (24%) in 14 with one, which missed. Its 16 rates of abstraction are off threefold on average, which passed. Its 12 other rates are off twentyfold, and their changes between like cases by 106%, which missed. The worst are its only two of transition metals: Ti(NMe2)4 with NH3 is ten million times too slow, for no known reason, and Fe(CO)4 with H2, which changes spin, 20,000 times too fast. Its 20 activation energies are off by 7 kJ/mol (42%), which missed. In that order CCSD(T), which lacks that Ti case, is off by 6%, 16%, elevenfold, eightfold and 21%. Four more cases have no calculated rate. Nearly all the rates are of silanes and germanes, and none is of Mo, W, Ru, Rh or Ir, nor of an exchange between centres, a silylation, an addition to an oxo or a transfer of O.", "In 47 random cases with a rate, most of them small, a separate search from other random starts gave one over ten times higher in 1 (2%), by 300,000 times, and over ten times lower in 2.", "DFT refines only the potential's lowest saddle for a stage, unless that fails. "], "molecules": {"Cu(P(CH3)3)(acac)": {"spin": "singlet", "reacting_bonds": ["C–H 1.10 Å, order 0.94"], "charges_e": ["Cu +0.29", "C -0.17"], "dipole_D": 3.92, "symmetry_number": 1}, "CH3": {"spin": "doublet", "dipole_D": 0.0, "symmetry_number": 6}, "Cu(P(CH2)(CH3)2)(acac)": {"spin": "doublet", "charges_e": ["Cu +0.46"], "dipole_D": 2.29, "symmetry_number": 1}, "CH4": {"spin": "singlet", "reacting_bonds": ["C–H 1.10 Å, order 1.00"], "dipole_D": 0.0, "symmetry_number": 12}}, "reaction_enthalpy_at_298_K_kJ_mol": {"ωB97M-V": -21.0, "PW6B95-D3(BJ)": -36.0, "PBE0-D3(BJ)": -27.7, "r²SCAN-D4": -32.3, "range": "15.0 kJ/mol, 51% of their mean size", "signs": "agree"}, "of_which_zero_point_kJ_mol": 6.2, "reaction_entropy_at_298_K_J_mol_K": -12.3, "ωB97M-V_reaction_free_energy_at_1_bar_kJ_mol": {"100 °C": -16.3, "200 °C": -14.7, "300 °C": -12.9, "400 °C": -11.1}, "paths": [{"whole_spin": "doublet", "tries": 224, "path": "The lowest found. A lower one may exist.", "stages": [{"saddle_between": "the reactants' complex and the products' complex, by descents on the potential, whose saddle is like this one", "imaginary_mode_cm-1": "1852i", "enthalpy_over_the_free_reactants_at_298_K_kJ_mol": {"ωB97M-V": 45.2, "PW6B95-D3(BJ)": 35.6, "PBE0-D3(BJ)": 30.0, "r²SCAN-D4": 31.8, "range": "15.2 kJ/mol, 43% of their mean size", "signs": "agree"}, "of_which_zero_point_kJ_mol": -2.3, "entropy_at_298_K_J_mol_K": -143.9, "parting": ["C–H 1.34 Å, order 0.50"], "forming": ["C–H 1.35 Å, order 0.54"], "charge_on_the_first_reactants_atoms_e": -0.01, "spin_on_them": 0.5, "structure_Å": "Cu 0.00 0.00 0.00; C 4.09 -1.19 -0.03; H 4.53 -0.22 -0.31; H 4.73 -1.68 0.72; H 4.06 -1.81 -0.94; C 2.67 -0.97 0.46; O 1.90 -0.41 -0.37; C 2.33 -1.40 1.76; H 3.12 -1.87 2.34; C 1.07 -1.28 2.37; C 0.89 -1.80 3.78; H 0.10 -2.56 3.79; H 0.56 -0.98 4.43; H 1.81 -2.24 4.20; O 0.03 -0.76 1.85; C -2.97 -0.32 -1.50; H -3.30 -0.89 -0.62; H -3.84 0.19 -1.95; H -2.54 -1.02 -2.23; P -1.70 0.89 -1.00; C -2.64 2.02 0.04; H -2.93 1.30 1.13; H -2.04 2.85 0.44; H -3.61 2.36 -0.37; C -1.42 1.82 -2.54; H -2.36 2.22 -2.95; H -0.94 1.16 -3.28; H -0.73 2.66 -2.34; C -3.13 0.54 2.23; H -4.00 -0.08 1.99; H -2.18 -0.02 2.32; H -3.31 1.26 3.04"}], "lowest_complexes_found": [{"what": "the reactants' complex", "enthalpy_over_the_free_reactants_at_298_K_kJ_mol": {"ωB97M-V": -61.4, "PW6B95-D3(BJ)": -64.4, "PBE0-D3(BJ)": -64.6, "r²SCAN-D4": -65.7, "range": "4.3 kJ/mol, 7% of their mean size", "signs": "agree"}, "entropy_at_298_K_J_mol_K": -146.2, "parting": ["C–H 1.10 Å, order 0.93"], "forming": ["C–H 2.96 Å, order 0.00"], "other_bonds_between_the_two": ["Cu–C 1.99 Å, order 0.89"], "charge_on_the_first_reactants_atoms_e": 0.28, "spin_on_them": 0.74}]}], "rates": {"°C": [100, 200, 300, 400], "log10_rate_constant_cm3_per_molecule_and_s": {"ωB97M-V": [-19.2, -18.2, -17.4, -16.8], "PW6B95-D3(BJ)": [-17.9, -17.1, -16.6, -16.1], "PBE0-D3(BJ)": [-17.2, -16.5, -16.0, -15.6], "r²SCAN-D4": [-17.4, -16.7, -16.2, -15.8], "range": [2.0, 1.7, 1.4, 1.2]}, "ωB97M-V_log10_chance_per_collision": [-9.9, -9.0, -8.3, -7.7], "ωB97M-V_limited_at_300_°C_by": "a saddle", "ωB97M-V_tunnelling_factor_at_the_highest_saddle": [14.0, 4.5, 2.7, 2.1]}, "run_times": ["search over shapes, conformers and spins, with the learned potential OrbMol-v2, 2 runs (27 to 28 atoms): 76 to 117 s each on 16 vCPUs (AMD EPYC).", "ωB97X-D3(BJ) relaxations and vibrations, and single points in four functionals, in PySCF, 2 runs (27 to 28 atoms): 3,054 to 5,138 s each on 16 vCPUs (AMD EPYC).", "search over shapes, conformers and spins, with the learned potential OrbMol-v2, 2 runs (4 to 5 atoms): 9 to 13 s each on 4 vCPUs (AMD EPYC, Intel Xeon).", "ωB97X-D3(BJ) relaxations and vibrations, and single points in four functionals, in PySCF, 2 runs (4 to 5 atoms): 15 to 17 s each on 4 vCPUs (AMD EPYC).", "search for a reaction's path, with the learned potential OrbMol-v2, 2 runs (32 atoms): 620 to 1,071 s each on 16 vCPUs (AMD EPYC, Intel Xeon).", "ωB97X-D3(BJ) saddle search and vibrations, and single points in four functionals, in PySCF (32 atoms): 7,416 s on 16 vCPUs (Intel Xeon).", "ωB97X-D3(BJ) relaxation of a complex, its vibrations, and single points in four functionals, in PySCF (32 atoms): 7,356 s on 16 vCPUs (AMD EPYC)."]}